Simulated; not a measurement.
{"series": "The size of N on a site of O in crystals with a gap, at the charge +2", "what_changes": "the host", "about": "These values are gathered from the members' own records, and the series may have further members that aren't given here. A pair of members is compared in the methods that have both. The methods disagree on it if two put it in opposite orders, each by more than any stated margin, and it's otherwise too close to tell if one is within that margin. Signs are counted likewise. A percentage is null where the mean size is within the margin. Agreement between methods doesn't show that they're right.", "quantities": [{"quantity": "the relaxation volume with the Fermi level tied to the conduction band's edge, in Å³", "methods_and_checks": ["Plane-wave PAW DFT, from supercells' stresses, with each method on its own lattice. Against measurements, and as a share of their mean size, HSE06 missed the volumes of 12 dopants in Si, Ge, GaAs and diamond by 20% on average, the pressure shifts of 16 levels in Si, Ge, GaAs and InP by 19%, and the traceless dipoles of 6 defects in Si and diamond by 26%, with every clear sign right. Most of those levels' shifts are largely the band's own. No other host was checked, and so no oxide or nitride."], "members": [{"member": "bixbyite In2O3", "HSE06": 18.8, "DD-r²SCAN": 17.9, "r²SCAN": 17.7}, {"member": "bixbyite Sc2O3", "HSE06": 8.1, "DD-r²SCAN": 7.8, "r²SCAN": 8.1}, {"member": "bixbyite Y2O3", "HSE06": 14.8, "DD-r²SCAN": 14.4, "r²SCAN": 14.0}, {"member": "monoclinic HfO2", "HSE06": 3.4, "DD-r²SCAN": 5.0, "r²SCAN": 4.7}, {"member": "monoclinic ZrO2", "HSE06": 2.4, "DD-r²SCAN": 3.5, "r²SCAN": 3.5}, {"member": "polar Hf0.5Zr0.5O2 with its cations ordered", "HSE06": 9.9, "DD-r²SCAN": 10.5, "r²SCAN": 10.6}], "agreement": {"margin": 0.7, "all methods": {"on_each_member's_sign": {"agree": 6, "disagree": 0}, "on_each_pair's_order": {"agree": 15, "disagree": 0}}, "DD-r²SCAN against HSE06": {"on_each_member's_sign": {"agree": 6, "disagree": 0}, "on_each_pair's_order": {"agree": 15, "disagree": 0}, "mean_difference": 0.283, "mean_absolute_difference_as_percent_of_the_mean_size": 8.5, "mean_absolute_difference_in_changes_between_members_as_percent_of_their_mean_size": 15.2}, "r²SCAN against HSE06": {"on_each_member's_sign": {"agree": 6, "disagree": 0}, "on_each_pair's_order": {"agree": 15, "disagree": 0}, "mean_difference": 0.2, "mean_absolute_difference_as_percent_of_the_mean_size": 8.7, "mean_absolute_difference_in_changes_between_members_as_percent_of_their_mean_size": 15.6}}}]}